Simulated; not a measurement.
{"title": "Electromigration through the bulk of CoSi: activation energies and diffusion coefficients", "crystal": {"formula": "CoSi", "structure": "B20", "space group": "P2_13 (198)", "r²SCAN conventional cell's edges in Å, and its angles": [4.382, 4.382, 4.382, 90.0, 90.0, 90.0]}, "method": "Plane-wave PAW DFT in our DFT code, in a periodic cell of 128 sites, at the perfect crystal's lattice at 0 K, with no spin–orbit coupling or zero-point energy. The learned potential PET-MAD proposed the starting structures, and gives none of the values. Structures and vibrations are r²SCAN's, with collinear spin in a defect's cell, started on its Co, with 0.25 eV of Gaussian smearing and k-points about 0.25 Å⁻¹ apart. Energies are single points on an interpolated mesh that is three times as fine, extrapolated from 0.15 eV of smearing to none, each with a search for lower electronic and magnetic states at 0.36 Å⁻¹. PBEsol and RPBE take those structures, scaled to their own volumes of the crystal. The smooth cutoff's middle is 510 eV in r²SCAN and 390 eV in the others. Each energy is corrected to zero pressure, by r²SCAN's stress and bulk modulus. Saddles are from climbing-image elastic bands, and each carrier counts only the lowest routes that were found.", "lab_check": "This method missed its lab check. The main method differed from the measured values of 12 energies of vacancies' formation and migration by 12% on average; 5 elements' activation energies of self-diffusion by 3% on average; 5 elements' diffusion coefficients at high temperatures by a factor of 6.9 on average (all too low); 7 tracers' activation energies in compounds by 27% on average (5 too high); and 4 tracers' diffusion coefficients in compounds by a factor of 110 on average (all too low). Those are in Al, Co, Cu, Mo, MoSi2, Ni2Si, Ni3Al, NiAl, TiAl and W, and we found no firm value for Ru, Rh or Ir. Only the compounds' tracers were outside our limits. Compounds were taken as exactly stoichiometric, though a slight excess of one element can move their energies by more than these misses.", "our_tests": "In r²SCAN, in five or six crystals of high symmetry, cells of over twice the size moved 24 single defects' formation energies by 2% on average (0.13 eV at most), and 10 vacancies' barriers by 2% (0.08 eV). One of those cells' 9 searches for an interstitial missed its lowest form, by 0.2 eV. Denser k-points moved such energies by under 1% on average, and prefactors by up to threefold. A second search, on another potential, repeated 20 of 20 defects' barriers, and VASP's single points differed on 13 by under 1% on average (0.04 eV at most). A search can still miss a lower form or route. ", "about": "A current moves atoms by biasing their diffusion, and this gives that diffusion through the bulk, from the listed carriers alone. Their walks' count of parallel paths can be threefold off. A narrow line's surfaces and boundaries are usually faster. An activation energy is the slope of an Arrhenius plot at 300 °C, and includes the carrier's formation. An element's D is its drift speed under a unit force on its atoms, times kT. It counts only net transport. Cycles that swap like atoms add nothing to it, so a tracer can diffuse many times faster, with a lower activation energy. The faster element's drift first changes the composition, while a void needs whole formula units to leave, whose D is that with the composition kept. The divacancy has one vacancy of each element, and an antisite's vacancy is on the sites that the antisite has joined. Defects are dilute and in equilibrium, which a real film may be far from at 400 °C or less. All methods take their entropies from r²SCAN's classical harmonic vibrations, with any under 1.0 THz raised to that, and with an even thermal expansion to first order. Electrons' and spins' entropies are left out. A compound's formation energies are effective ones: the slope of the Arrhenius plot of a defect's number at 300 °C, at a fixed composition, which is about zero for the defect that holds an excess. An excess of either element is held in solution, though a real crystal may shed it as another phase. The temperatures stand for a working chip, an accelerated test and the hottest step in making its wiring, at zero pressure. The current's force isn't calculated here.", "carriers that rest as other defects, in r²SCAN": {"Si interstitial": "Si on Co's site and Co interstitial"}, "by composition": {"stoichiometric": {"in any direction": {"each carrier's activation energy at its limiting saddle, eV": {"Co vacancy": {"r²SCAN": 4.42, "PBEsol": 4.71, "RPBE": 4.19}, "Si vacancy": {"r²SCAN": 2.46, "PBEsol": 2.93, "RPBE": 2.46}, "Co antisite with a vacancy": {"r²SCAN": 3.38, "PBEsol": 4.27, "RPBE": 3.56}, "Si antisite with a vacancy": {"r²SCAN": 8.28, "PBEsol": 8.6, "RPBE": 7.77}, "divacancy": {"r²SCAN": 3.77, "PBEsol": 4.39, "RPBE": 3.71}, "Co interstitial": {"r²SCAN": 5.86, "PBEsol": 5.82, "RPBE": 5.28}, "Si interstitial": {"r²SCAN": 7.23, "PBEsol": 7.18, "RPBE": 6.51}}, "Co": {"set mainly, in r²SCAN at 300 °C, by the": "Co antisite with a vacancy", "activation energy, eV": {"r²SCAN": 3.37, "PBEsol": 4.29, "RPBE": 3.58, "spread": "0.92 eV, or 25% of their mean size"}, "r²SCAN prefactor, cm²/s": 0.09, "r²SCAN activation volume, in atoms' volumes": 2.0, "log10 of D, in cm²/s": {"100 °C": {"r²SCAN": -46.6, "PBEsol": -58.4, "RPBE": -48.9, "spread": 11.8}, "300 °C": {"r²SCAN": -30.7, "PBEsol": -38.3, "RPBE": -32.1, "spread": 7.6}, "400 °C": {"r²SCAN": -26.3, "PBEsol": -32.7, "RPBE": -27.4, "spread": 6.4}}}, "Si": {"set mainly, in r²SCAN at 300 °C, by the": "Si vacancy", "activation energy, eV": {"r²SCAN": 2.46, "PBEsol": 2.93, "RPBE": 2.46, "spread": "0.47 eV, or 18% of their mean size"}, "r²SCAN prefactor, cm²/s": 0.3, "r²SCAN activation volume, in atoms' volumes": 1.45, "log10 of D, in cm²/s": {"100 °C": {"r²SCAN": -33.8, "PBEsol": -40.2, "RPBE": -33.9, "spread": 6.4}, "300 °C": {"r²SCAN": -22.2, "PBEsol": -26.4, "RPBE": -22.2, "spread": 4.2}, "400 °C": {"r²SCAN": -19.0, "PBEsol": -22.6, "RPBE": -19.0, "spread": 3.6}}}, "whole formula units": {"set mainly, in r²SCAN at 300 °C, by the": "Co antisite with a vacancy", "activation energy, eV": {"r²SCAN": 3.37, "PBEsol": 4.29, "RPBE": 3.58, "spread": "0.92 eV, or 25% of their mean size"}, "r²SCAN prefactor, cm²/s": 0.2, "r²SCAN activation volume, in atoms' volumes": 2.0, "log10 of D, in cm²/s": {"100 °C": {"r²SCAN": -46.3, "PBEsol": -58.1, "RPBE": -48.6, "spread": 11.8}, "300 °C": {"r²SCAN": -30.4, "PBEsol": -38.0, "RPBE": -31.8, "spread": 7.6}, "400 °C": {"r²SCAN": -26.0, "PBEsol": -32.3, "RPBE": -27.1, "spread": 6.3}}}}}, "0.2 at.% more Co": {"in any direction": {"each carrier's activation energy at its limiting saddle, eV": {"Co vacancy": {"r²SCAN": 4.97, "PBEsol": 5.38, "RPBE": 4.76}, "Si vacancy": {"r²SCAN": 1.91, "PBEsol": 2.26, "RPBE": 1.89}, "Co antisite with a vacancy": {"r²SCAN": 1.73, "PBEsol": 2.24, "RPBE": 1.85}, "Si antisite with a vacancy": {"r²SCAN": 9.94, "PBEsol": 10.62, "RPBE": 9.48}, "divacancy": {"r²SCAN": 3.77, "PBEsol": 4.39, "RPBE": 3.71}, "Co interstitial": {"r²SCAN": 5.31, "PBEsol": 5.14, "RPBE": 4.71}, "Si interstitial": {"r²SCAN": 7.78, "PBEsol": 7.86, "RPBE": 7.08}}, "Co": {"set mainly, in r²SCAN at 300 °C, by the": "Co antisite with a vacancy", "activation energy, eV": {"r²SCAN": 1.72, "PBEsol": 2.23, "RPBE": 1.84, "spread": "0.50 eV, or 26% of their mean size"}, "r²SCAN prefactor, cm²/s": 3e-06, "r²SCAN activation volume, in atoms' volumes": 1.12, "log10 of D, in cm²/s": {"100 °C": {"r²SCAN": -28.7, "PBEsol": -35.5, "RPBE": -30.3, "spread": 6.8}, "300 °C": {"r²SCAN": -20.6, "PBEsol": -25.0, "RPBE": -21.6, "spread": 4.4}, "400 °C": {"r²SCAN": -18.4, "PBEsol": -22.1, "RPBE": -19.2, "spread": 3.7}}}, "Si": {"set mainly, in r²SCAN at 300 °C, by the": "Si vacancy", "activation energy, eV": {"r²SCAN": 1.9, "PBEsol": 2.26, "RPBE": 1.89, "spread": "0.37 eV, or 18% of their mean size"}, "r²SCAN prefactor, cm²/s": 0.007, "r²SCAN activation volume, in atoms' volumes": 1.15, "log10 of D, in cm²/s": {"100 °C": {"r²SCAN": -27.7, "PBEsol": -32.6, "RPBE": -27.6, "spread": 5.0}, "300 °C": {"r²SCAN": -18.8, "PBEsol": -21.9, "RPBE": -18.7, "spread": 3.2}, "400 °C": {"r²SCAN": -16.4, "PBEsol": -19.0, "RPBE": -16.2, "spread": 2.8}}}, "whole formula units": {"set mainly, in r²SCAN at 300 °C, by the": "Co antisite with a vacancy", "activation energy, eV": {"r²SCAN": 1.75, "PBEsol": 2.23, "RPBE": 1.84, "spread": "0.48 eV, or 25% of their mean size"}, "r²SCAN prefactor, cm²/s": 1e-05, "r²SCAN activation volume, in atoms' volumes": 1.12, "log10 of D, in cm²/s": {"100 °C": {"r²SCAN": -28.8, "PBEsol": -35.2, "RPBE": -30.0, "spread": 6.4}, "300 °C": {"r²SCAN": -20.4, "PBEsol": -24.7, "RPBE": -21.3, "spread": 4.3}, "400 °C": {"r²SCAN": -18.1, "PBEsol": -21.8, "RPBE": -18.9, "spread": 3.7}}}}}, "0.2 at.% more Si": {"in any direction": {"each carrier's activation energy at its limiting saddle, eV": {"Co vacancy": {"r²SCAN": 3.32, "PBEsol": 3.36, "RPBE": 3.05}, "Si vacancy": {"r²SCAN": 3.56, "PBEsol": 4.29, "RPBE": 3.6}, "Co antisite with a vacancy": {"r²SCAN": 6.69, "PBEsol": 8.32, "RPBE": 6.98}, "Si antisite with a vacancy": {"r²SCAN": 4.98, "PBEsol": 4.54, "RPBE": 4.35}, "divacancy": {"r²SCAN": 3.77, "PBEsol": 4.39, "RPBE": 3.71}, "Co interstitial": {"r²SCAN": 6.96, "PBEsol": 7.17, "RPBE": 6.42}, "Si interstitial": {"r²SCAN": 6.13, "PBEsol": 5.83, "RPBE": 5.37}}, "Co": {"set mainly, in r²SCAN at 300 °C, by the": "Co vacancy", "activation energy, eV": {"r²SCAN": 3.34, "PBEsol": 3.36, "RPBE": 3.05, "spread": "0.30 eV, or 9% of their mean size"}, "r²SCAN prefactor, cm²/s": 0.006, "r²SCAN activation volume, in atoms' volumes": 0.59, "log10 of D, in cm²/s": {"100 °C": {"r²SCAN": -47.3, "PBEsol": -47.8, "RPBE": -43.7, "spread": 4.1}, "300 °C": {"r²SCAN": -31.6, "PBEsol": -31.9, "RPBE": -29.3, "spread": 2.6}, "400 °C": {"r²SCAN": -27.2, "PBEsol": -27.6, "RPBE": -25.3, "spread": 2.3}}}, "Si": {"set mainly, in r²SCAN at 300 °C, by the": "Si vacancy", "activation energy, eV": {"r²SCAN": 3.56, "PBEsol": 4.29, "RPBE": 3.6, "spread": "0.72 eV, or 19% of their mean size"}, "r²SCAN prefactor, cm²/s": 200.0, "r²SCAN activation volume, in atoms' volumes": 2.04, "log10 of D, in cm²/s": {"100 °C": {"r²SCAN": -45.8, "PBEsol": -55.5, "RPBE": -46.3, "spread": 9.7}, "300 °C": {"r²SCAN": -29.0, "PBEsol": -35.3, "RPBE": -29.3, "spread": 6.3}, "400 °C": {"r²SCAN": -24.3, "PBEsol": -29.7, "RPBE": -24.6, "spread": 5.4}}}, "whole formula units": {"set mainly, in r²SCAN at 300 °C, by the": "Co vacancy", "activation energy, eV": {"r²SCAN": 3.34, "PBEsol": 4.29, "RPBE": 3.34, "spread": "0.95 eV, or 26% of their mean size"}, "r²SCAN prefactor, cm²/s": 0.01, "r²SCAN activation volume, in atoms' volumes": 0.6, "log10 of D, in cm²/s": {"100 °C": {"r²SCAN": -47.0, "PBEsol": -55.2, "RPBE": -46.0, "spread": 9.2}, "300 °C": {"r²SCAN": -31.3, "PBEsol": -35.0, "RPBE": -29.3, "spread": 5.7}, "400 °C": {"r²SCAN": -26.9, "PBEsol": -29.4, "RPBE": -25.1, "spread": 4.3}}}}}}, "for reference, copper, calculated alike": {"set mainly, in r²SCAN at 300 °C, by the": "Cu vacancy", "activation energy, eV": {"r²SCAN": 1.96, "PBEsol": 2.07, "RPBE": 1.68, "spread": "0.39 eV, or 20% of their mean size"}, "r²SCAN prefactor, cm²/s": 0.05, "r²SCAN activation volume, in atoms' volumes": 0.83, "log10 of D, in cm²/s": {"100 °C": {"r²SCAN": -27.8, "PBEsol": -29.3, "RPBE": -24.1, "spread": 5.2}, "300 °C": {"r²SCAN": -18.6, "PBEsol": -19.5, "RPBE": -16.1, "spread": 3.4}, "400 °C": {"r²SCAN": -16.0, "PBEsol": -16.8, "RPBE": -13.9, "spread": 2.9}}}, "doubts": ["Some of these results are doubtful; see the notes after them."], "notes_on_the_results": {"doubts": ["For the Si vacancy: In a run of the vibrations the program warned that the electronic state is probably unstable, so the entropies and prefactors are less sure.", "For the Si antisite with a vacancy: The potential's search left paths untried or unsettled that might be lower.", "For the divacancy: The potential's search left paths untried or unsettled that might be lower. In a run of the vibrations the program warned that an open shell of electrons makes a harmonic frequency unsure, so the entropies and prefactors are less sure."]}}